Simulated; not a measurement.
{"reaction": "Hf(CH3O)I3 + CH3OH → Hf(CH3O)2I2 + HI", "what": "Protolysis in the gas: the CH3O of CH3OH takes the place of I on Hf, and that leaves with its H.", "about": "One reaction of two uncharged molecules in the gas. The first is a precursor for atomic layer or chemical vapour deposition, a fragment of one or the product of its earlier exchanges, and the other a co-reactant, etchant, by-product or radical that it may meet. Such reactions run where doses overlap, and are only analogues of those on a surface. The reaction was listed by rule, so the same pair may react faster in another way, and its molecules may never have been made. Each is taken as a monomer, though some, such as BH3 and many of Al's, dimerise. Formulas show which atoms are joined, and no multiple bonds.", "method": {"program": "PySCF 2.15.1, in Gaussian basis sets with density fitting. Elements beyond Kr have scalar-relativistic core potentials, and lighter ones no relativity.", "search": "The learned potential OrbMol-v2 searched each molecule's shapes, conformers and spins. It sought the path from random guesses with the bonds half made, and by drawing the free molecules together, and followed each saddle down on both sides. Isomers of one complex are taken to interconvert freely.", "structures": "The lowest few forms of each molecule and the lowest path's saddles were relaxed in ωB97X-D3(BJ), in def2-TZVP with def2-SVP on C and H. So were that path's intermediates, and the reactants' complex and the deepest one where the potential binds them by over 34 kJ/mol, in one whole spin. That functional also gave the harmonic vibrations (by finite differences), the dipoles, the Mayer bond orders and the Hirshfeld charges, whose free atoms are spherical, spin-restricted Hartree–Fock ones.", "energies": "Single points on those structures in def2-TZVPD, with no counterpoise correction. ωB97M-V is the main method, and each molecule has the spin that is lowest in it. Open shells are unrestricted, and so is a singlet saddle, pair's complex or molecule with a partly filled d shell, where ωB97X-D3(BJ) finds that lower. Those states were tested for stability only in that functional, from which the others start. The d⁰ molecules of Cr, Ru and Os were tested too, unless a doubt says otherwise, but are taken as open shells only where all four functionals prefer that by 8 kJ/mol or more, since exact exchange favours it. Other singlet molecules are restricted and untested. r²SCAN has no exact exchange, and usually puts barriers too low. Spin–orbit coupling is left out, but for the levels of free O, OH and halogen atoms, which are from separate first-order PBE0 runs in our DFT code.", "CCSD(T)": "On restricted Hartree–Fock orbitals with a frozen core, in def2-TZVPP, plus MP2's change on going to def2-QZVPP. It isn't extrapolated to a complete basis. Transition metals' outer s and p shells, and the d shells of Ga to Br and In to I, are correlated in these valence bases with no counterpoise correction, which overbinds their saddles and complexes (by up to 26 kJ/mol, or 39%, in a few tests in MP2).", "thermal_terms": "Ideal gases at 1 bar, of rigid rotors with unscaled harmonic vibrations, each in one conformer. The entropy of modes under about 100 cm⁻¹ is damped by Grimme's formula. All the methods share these terms.", "rates": "Transition-state theory from the free reactants over each saddle, with Eckart's tunnelling. That is in series with their meeting, as hard spheres 5 Å across, and with the products' parting, by detailed balance with such a meeting (or for a single product, with its falling apart at kT/h). They're forward rates, in the limit of high pressure, with any complex in a steady state. An error of 10 kJ/mol changes one eightfold at 300 °C. The shared entropies' error can be tenfold too, and isn't in the spread."}, "known_errors": ["Against measurements on small molecules, ωB97M-V missed three of our five marks. Its reaction enthalpies are off by 7 kJ/mol on average (8%) in 27 cases with no transition metal, which passed, and by 20 (24%) in 14 with one, which missed. Its 16 rates of abstraction are off threefold on average, which passed. Its 12 other rates are off twentyfold, and their changes between like cases by 106%, which missed. The worst are its only two of transition metals: Ti(NMe2)4 with NH3 is ten million times too slow, for no known reason, and Fe(CO)4 with H2, which changes spin, 20,000 times too fast. Its 20 activation energies are off by 7 kJ/mol (42%), which missed. In that order CCSD(T), which lacks that Ti case, is off by 6%, 16%, elevenfold, eightfold and 21%. Four more cases have no calculated rate. Nearly all the rates are of silanes and germanes, and none is of Mo, W, Ru, Rh or Ir, nor of an exchange between centres, a silylation, an addition to an oxo or a transfer of O.", "In 47 random cases with a rate, most of them small, a separate search from other random starts gave one over ten times higher in 1 (2%), by 300,000 times, and over ten times lower in 2.", "DFT refines only the potential's lowest saddle for a stage, unless that fails. "], "molecules": {"Hf(CH3O)I3": {"spin": "singlet", "reacting_bonds": ["Hf–I 2.67 Å, order 1.15"], "charges_e": ["Hf +0.52"], "dipole_D": 3.2, "symmetry_number": 3}, "CH3OH": {"spin": "singlet", "reacting_bonds": ["H–O 0.96 Å, order 0.98"], "dipole_D": 1.78, "symmetry_number": 1}, "Hf(CH3O)2I2": {"spin": "singlet", "reacting_bonds": ["Hf–O 1.89 Å, order 1.13"], "charges_e": ["Hf +0.65"], "dipole_D": 4.18, "symmetry_number": 2}, "HI": {"spin": "singlet", "reacting_bonds": ["H–I 1.61 Å, order 0.99"], "dipole_D": 0.51, "symmetry_number": 1}}, "reaction_enthalpy_at_298_K_kJ_mol": {"ωB97M-V": -12.9, "PW6B95-D3(BJ)": -4.8, "PBE0-D3(BJ)": -1.3, "r²SCAN-D4": -9.7, "CCSD(T)": -7.7, "range": "11.6 kJ/mol, of values near zero", "signs": "too near zero to tell"}, "of_which_zero_point_kJ_mol": -13.1, "reaction_entropy_at_298_K_J_mol_K": -3.2, "ωB97M-V_reaction_free_energy_at_1_bar_kJ_mol": {"100 °C": -11.3, "200 °C": -10.6, "300 °C": -10.0, "400 °C": -9.4}, "paths": [{"whole_spin": "singlet", "tries": 176, "path": "The lowest found. A lower one may exist.", "stages": [{"imaginary_mode_cm-1": "317i", "enthalpy_over_the_free_reactants_at_298_K_kJ_mol": {"ωB97M-V": 3.8, "PW6B95-D3(BJ)": 7.3, "PBE0-D3(BJ)": 4.8, "r²SCAN-D4": -2.7, "range": "10.0 kJ/mol, of values near zero", "signs": "differ"}, "of_which_zero_point_kJ_mol": -12.2, "entropy_at_298_K_J_mol_K": -153.8, "parting": ["Hf–I 3.20 Å, order 0.29", "H–O 1.55 Å, order 0.14"], "forming": ["Hf–O 1.99 Å, order 0.85", "H–I 1.70 Å, order 0.79"], "charge_on_the_first_reactants_atoms_e": 0.04, "structure_Å": "Hf 0.00 0.00 0.00; C 1.03 2.20 2.18; H 1.38 1.77 3.13; H 1.83 2.85 1.77; H 0.13 2.82 2.36; O 0.74 1.18 1.27; I 2.19 -0.91 -1.28; I -1.09 -2.24 1.02; I -2.68 1.54 0.82; C -0.76 1.03 -2.99; H 0.18 0.58 -3.37; H -1.61 0.57 -3.51; H -0.75 2.11 -3.20; O -0.87 0.80 -1.60; H -2.01 1.39 -0.74"}], "lowest_complexes_found": [{"what": "the reactants' complex", "enthalpy_over_the_free_reactants_at_298_K_kJ_mol": {"ωB97M-V": -87.0, "PW6B95-D3(BJ)": -80.7, "PBE0-D3(BJ)": -79.6, "r²SCAN-D4": -80.3, "range": "7.4 kJ/mol, 9% of their mean size", "signs": "agree"}, "entropy_at_298_K_J_mol_K": -149.4, "parting": ["Hf–I 2.74 Å, order 0.92", "H–O 0.97 Å, order 0.93"], "forming": ["Hf–O 2.30 Å, order 0.33", "H–I 2.81 Å, order 0.03"], "charge_on_the_first_reactants_atoms_e": -0.2}]}], "rates": {"°C": [100, 200, 300, 400], "log10_rate_constant_cm3_per_molecule_and_s": {"ωB97M-V": [-15.0, -14.8, -14.7, -14.5], "PW6B95-D3(BJ)": [-15.5, -15.2, -15.0, -14.8], "PBE0-D3(BJ)": [-15.2, -14.9, -14.8, -14.6], "r²SCAN-D4": [-14.2, -14.1, -14.1, -14.0], "range": [1.3, 1.1, 0.9, 0.8]}, "ωB97M-V_log10_chance_per_collision": [-5.6, -5.5, -5.4, -5.2], "ωB97M-V_limited_at_300_°C_by": "a saddle", "ωB97M-V_tunnelling_factor_at_the_highest_saddle": [1.1, 1.0, 1.0, 1.0]}, "run_times": ["search over shapes, conformers and spins, with the learned potential OrbMol-v2, 4 runs (2 to 13 atoms): 7 to 35 s each on 4 vCPUs (AMD EPYC, Intel Xeon).", "ωB97X-D3(BJ) relaxations and vibrations, and single points in four functionals, in PySCF, 2 runs (9 to 13 atoms): 520 to 933 s each on 8 vCPUs (AMD EPYC).", "ωB97X-D3(BJ) relaxations and vibrations, and single points in four functionals, in PySCF, 2 runs (2 to 6 atoms): 11 to 31 s each on 4 vCPUs (AMD EPYC).", "search for a reaction's path, with the learned potential OrbMol-v2, 2 runs (15 atoms): 393 to 461 s each on 16 vCPUs (AMD EPYC).", "ωB97X-D3(BJ) saddle search and vibrations, and single points in four functionals, in PySCF (15 atoms): 1,608 s on 16 vCPUs (Intel Xeon).", "ωB97X-D3(BJ) relaxation of a complex, its vibrations, and single points in four functionals, in PySCF (15 atoms): 1,388 s on 16 vCPUs (AMD EPYC).", "CCSD(T) in a triple-zeta basis, and MP2 in that and a quadruple-zeta one, in PySCF (9 atoms): 1,728 s on 16 vCPUs (Intel Xeon).", "CCSD(T) in a triple-zeta basis, and MP2 in that and a quadruple-zeta one, in PySCF, 2 runs (2 to 6 atoms): 5 to 21 s each on 4 vCPUs (AMD EPYC).", "CCSD(T) in a triple-zeta basis, and MP2 in that and a quadruple-zeta one, in PySCF (13 atoms): 3,197 s on 32 vCPUs (Intel Xeon)."]}